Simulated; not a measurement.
{"formula": "Ba4Sb2O", "space_group": "I4mm", "property": "band gap", "method": {"name": "HSE06, without phonons or spin–orbit coupling, but for the values that name the coupling", "program": "dft", "known_error": "In our tests on 150 semiconductors to which it gave 1 to 4 eV, HSE06 missed the measured gap by 0.3 eV on average, and was up to about 1 eV too narrow in ionic ones."}, "notes": ["The change that spin–orbit coupling makes to the gap is from HSE06 made self-consistent with it.", "In our tests on 16 gaps under 4 eV, HSE06 with the coupling was 0.2 eV narrower than measured on average, and it can be 1 eV narrower in an ionic crystal.", "Coordinates of k are in the reciprocal axes of the conventional cell."], "values": {"band_gap_eV": 1.17, "gap_type": "direct", "valence_top_at": "zone-boundary point k = (0, 0, 1)", "conduction_bottom_at": "zone-boundary point k = (0, 0, 1)", "least_direct_gap_eV": 1.17, "band_gap_with_spin_orbit_eV": 0.96, "least_direct_gap_with_spin_orbit_eV": 0.96}, "structure": {"cell": {"a": 5.221, "c": 18.496}, "sites": [["Ba", "2a", 0, 0, 0], ["Ba", "2a", 0, 0, 0.3454], ["Ba", "4b", 0, 0.5, 0.1652], ["Sb", "2a", 0, 0, 0.5298], ["Sb", "2a", 0, 0, 0.8033], ["O", "2a", 0, 0, 0.1463]], "relaxed_in": "r²SCAN+rVV10", "starting_structure": "a guess, made by putting other elements into another crystal's structure, and relaxing or resizing it with learned potentials"}, "ground_state": {"method": "r²SCAN+rVV10", "program": "dft", "energy_above_hull_meV_per_atom": 0, "band_gap_eV": 0.91, "band_gap_with_spin_orbit_eV": 0.73, "magnetic_order": "none"}, "run_times": {"this_property": ["HSE06 single point with band energies, 2 runs (7 atoms): 14 s (25 k-points, bands at 1 k-point) and 33 s (75 k-points, bands at 2 k-points) on 16 vCPUs (AMD EPYC).", "HSE06+SOC single point with band energies (7 atoms, 25 k-points, bands at 1 k-point): 83 s on 16 vCPUs (AMD EPYC).", "Together these used 35 vCPU-minutes."]}}